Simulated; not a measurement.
{"material": "P6₃/mcm Ti₅Si₃(10-10) on P2₁ HfZrO₄(001) [ferroelectric hafnia (100)]", "family": "metals on semiconductors and insulators", "design": {"substrate": "HfZrO4 P2_1", "film": "Ti5Si3", "fit": 1}, "method": "One abrupt interface between two stoichiometric slabs in vacuum, at 0 K, with the film strained to the substrate. Indices are on the axes of each space group's standard setting. Each crystal was relaxed beforehand in r²SCAN+rVV10 in VASP. The learned potential PET-MAD ranked its faces and endings, and with D3 chose the arrangement, and but for magnetic metals and some other magnets set the film's thinning and inner displacements and each slab's far face, which DFT holds as they are. r²SCAN+rVV10 in our DFT code (PAW, 480 eV, dipole correction) relaxed up to 6 Å on each side of the interface, and the same atoms of each slab alone, for up to three pairs of endings. The values are those of the pair with the highest work of separation less the cost of its two cuts, which is the potential's less what the bare slabs gain in DFT. Band edges are those of the unstrained bulk crystals in HSE06, plus any spin–orbit shift from r²SCAN in VASP, lined up by the atoms' potentials in each slab's middle, and followed to the interface along any field there.", "check_against_measurements": {"summary": "The barriers were compared with published measurements on 249 pairs, whatever face was measured and with a pair's two barriers related by its measured gap, and were 0.45 eV off for electrons and 0.53 for holes (root mean square), with the largest misses on wide gaps. Their differences between two substrates under one metal beat predicting none, though for electrons only narrowly without the gaps of over 5 eV, but those between two metals on one substrate didn't: they were 0.44 eV off against 0.38, though 70% of those measured at 0.2 eV or more had the right sign. The works were compared with those of 62 pairs, mostly from liquid drops on ceramics or glass and then raised by 28% (the median by which the solid metals' calculated surface energies exceed their liquids' measured surface tensions), and were 0.76 J/m² too high on average, most of all on nitrides, SiC and diamond, and their differences were worse than predicting none (1.04 against 0.54 J/m²). The dipole is unchecked. Where two metals' barriers were calculated to differ by 0.65 eV or more, the measured difference was typically a third of that, so a ranking of metals is the calculation's, and may not hold in real contacts. The 25 electron barriers that were calculated at 0.6 eV or less, with 1.5 eV or more for holes, were 0.5 eV too low on average. About a fifth of the library was added after this comparison: most of its magnets, ordered alloys and semimetals, every crystal of over 24 atoms, and those with Pr, Nd or a noble gas. Eleven electron barriers with those metals, seven of them Cr's, were then 0.77 eV off, or 0.43 without Cr on BN, which was 2.2 eV too low. Three more were stopped unfinished.", "properties": {"electron barrier": {"bar": "missed, with an error in a change of substrate of 0.63 eV, against a bar of 0.40 and 1.31 for predicting no change", "least_change_taken_as_resolved": "0.65 eV"}, "hole barrier": {"bar": "missed, with an error in a change of substrate of 0.80 eV, against a bar of 0.40 and 1.71 for predicting no change", "least_change_taken_as_resolved": "0.8 eV"}}, "failed": {"a barrier's change between two metals on one substrate": "an error of 0.44 eV, against a bar of 0.40 and 0.38 for predicting no change", "work of separation": "an error in a change of 1.04 J/m², against a bar of 0.45 and 0.54 for predicting no change"}}, "known_limit": "Against measurements of liquid metals on crystals with a gap, this method's works of separation did worse than predicting no change. They are those of ideal, clean faces, and can be many times the measured ones, above all on diamond, SiC and nitrides.", "warnings": ["Under this face, HfZrO₄'s ordered cell has planes with unlike shares of Hf and Zr, where a random alloy's are alike. So its bare levels and the values belong to this ordering and ending, and needn't be the alloy's.", "HfZrO₄ is a small ordered cell, which stands for a crystal whose mixed atoms are usually disordered. Its gap and band edges may differ from a random one's by a few tenths of an eV.", "Nothing tests how far the two crystals would react in time, or whether this interface could be grown. Other faces, endings or oxygen contents can give very different values."], "caution": "Some of these results are doubtful; see the notes after them.", "substrate": {"formula": "HfZrO4", "space_group": "P2_1", "lattice_lengths_A": [5.039, 5.06, 5.247], "face": "(001)", "cells_in_the_ending": 1, "outer_planes_before_relaxing": "O, O at 0.5 Å, Zr at 1.1 Å, Zr at 1.4 Å (the cut goes through a plane of O₂, and leaves it partly filled, with O)", "on_the_relaxed_bare_face": "each element's outermost atom lies at a depth of 0.0 Å for O, 1.0 Å for Zr and 3.5 Å for Hf", "hse06_gap_eV": 5.72, "r2scan_rvv10_gap_without_spin_orbit_coupling_eV": 4.6, "spin_orbit_coupling_included": true, "bare_ionisation_energy_eV": 8.91, "bare_electron_affinity_eV": 3.19}, "film": {"formula": "Ti5Si3", "space_group": "P6_3/mcm", "lattice_lengths_A": [7.44, 7.44, 5.104], "face": "(10-10)", "cells_in_the_ending": 1, "outer_planes_before_relaxing": "Ti₂, Ti₂ at 0.5 Å, Si₂ at 0.9 Å, Si₂ at 2.3 Å", "on_the_relaxed_bare_face": "each element's outermost atom lies at a depth of 0.0 Å for Ti and 0.5 Å for Si", "note": "The lattice lengths are the unstrained crystal's, and the bare levels the strained film's.", "bare_work_function_eV": 3.63}, "fit": "2 cells of Ti₅Si₃(10-10) on 3 of HfZrO₄(001), with [0001] along [010], in 76.5 Å² and 208 atoms; the film is strained by +1.6% and −0.9% in the plane and −0.4% along its normal", "values": {"electron_barrier_eV": 1.15, "hole_barrier_eV": 4.57, "work_of_separation_J_per_m2": 2.72, "shortest_distance_across_A": 2.05, "interface_dipole_eV": -0.71}, "standard_errors": {"work_of_separation_J_per_m2": 0.03, "electron_barrier_eV": 0.09, "hole_barrier_eV": 0.09, "shortest_distance_across_A": 0.06}, "definitions": {"electron_barrier_eV": "The substrate's conduction edge less the Fermi level.", "hole_barrier_eV": "The Fermi level less the substrate's valence edge.", "work_of_separation_J_per_m2": "The energy to part the interface into two relaxed slabs, with the film still strained.", "shortest_distance_across_A": "The shortest distance between an atom of the substrate and one of the film.", "interface_dipole_eV": "How far joining raises the film's levels against the substrate's, from where a common vacuum level puts them.", "standard_errors": "Rough allowances for tied endings, a field in a slab, charge in r²SCAN's bands or a semimetal's gap on the k-mesh. They aren't statistical, and leave out the method's own error."}, "search": ["the learned potential PET-MAD, with D3's dispersion, relaxed 48 placings of 6 pairs of endings, and has a work of separation of 2.82 J/m² for this one", "HfZrO₄ ends, before relaxing and in one cell of its face, in O, O at 0.5 Å, Zr at 1.1 Å, Zr at 1.4 Å (the cut goes through a plane of O₂, and leaves it partly filled, with O)", "Ti₅Si₃ ends, before relaxing and in one cell of its face, in Ti₂, Ti₂ at 0.5 Å, Si₂ at 0.9 Å, Si₂ at 2.3 Å", "HfZrO₄'s indices are on its ordered cell's axes, and its (001) is the (100) face of its parent ferroelectric hafnia"], "other_endings": ["in the same DFT with HfZrO₄ ending in O, O at 0.5 Å, Hf at 1.0 Å, Hf at 1.4 Å (the cut goes through a plane of O₂, and leaves it partly filled, with O), which ranks 0.07 J/m² behind: electron barrier 1.32 eV, hole barrier 4.40 eV, dipole −0.72 eV and work of separation 2.65 J/m², with a bare ionisation energy of 8.74 eV for HfZrO₄ and Ti–O nearest across (its joined cell's furthest atom, of O, moved 1.08 Å)", "in the same DFT with Ti₅Si₃ ending in Si₂, Ti₂ at 0.4 Å, Ti₂ at 0.9 Å, Ti₂Si₂ at 2.5 Å, which ranks 1.01 J/m² behind: electron barrier 1.23 eV, hole barrier 4.49 eV, dipole +0.24 eV and work of separation 1.68 J/m², with a bare work function of 4.67 eV for Ti₅Si₃ and Si–O nearest across (its joined cell's furthest atom, of O, moved 1.15 Å; less sure, for a rearranged bare slab and the start of a reaction or of mixing)", "another pair of endings ties with the first, in this ranking or in the potential's alone, so its values could have come first"], "bonding": "shortest distance across 2.05 Å (Ti–O, the film's atom first); contacts within 1.17 times their covalent radii and 0.7 Å of both atoms' shortest: Ti–O 18.3 per nm² at 2.05–2.30 Å, Ti–Zr 2.6 per nm² at 2.71–2.83 Å, Si–Zr 1.3 per nm² at 2.99 Å", "structure": {"cell_A": [[0.0, 5.06, 0.0], [-15.118, 0.0, 0.0], [0.0, 0.0, 46.08]], "symbols": "O O Hf Hf O O O O Zr Zr O O O O Hf Hf O O O O Zr Zr O O O O Hf Hf O O O O Zr Zr O O O O Hf Hf O O O O Zr Zr O O O O Hf Hf O O O O Zr Zr O O O O Hf Hf O O O O Zr Zr O O O O Hf Hf O O O O Zr Zr O O O O Hf Hf O O O O Zr Zr O O O O Hf Hf O O O O Zr Zr O O O O Hf Hf O O O O Zr Zr O O O O Hf Hf O O O O Zr Zr O O O O Hf Hf O O O O Zr Zr O O Ti Ti Si Si Ti Ti Ti Ti Si Si Si Si Ti Ti Ti Ti Ti Ti Si Si Ti Ti Ti Ti Si Si Si Si Ti Ti Ti Ti Ti Ti Si Si Ti Ti Ti Ti Si Si Si Si Ti Ti Ti Ti Ti Ti Si Si Ti Ti Ti Ti Si Si Si Si Ti Ti Ti Ti", "substrate_atoms": 144, "positions_from_the_learned_potential_A": [[-5.03, 1.22, 6.59], [-7.59, 3.9, 6.78], [-8.87, 2.5, 7.52], [-6.27, 0.03, 7.7], [-7.37, 1.57, 8.39], [-9.98, 3.77, 8.63], [-9.98, 1.25, 9.17], [-7.3, 4.21, 9.51], [-6.25, 2.51, 10.13], [-8.89, 0.0, 10.42], [-7.91, 1.77, 11.01], [-5.22, 3.79, 11.44], [-5.24, 1.26, 11.75], [-7.91, 4.34, 12.23], [-8.92, 2.52, 12.75], [-6.21, 5.05, 13.08], [-7.22, 1.8, 13.61], [-9.88, 3.78, 14.13], [-9.89, 1.25, 14.3], [-7.18, 4.36, 14.84], [-6.22, 2.51, 15.38], [-8.9, 5.04, 15.71], [-7.94, 1.83, 16.24], [-5.24, 3.78, 16.78], [-5.25, 1.25, 16.95], [-7.91, 4.34, 17.47], [-8.91, 2.52, 18.0], [-6.21, 5.05, 18.33], [-7.22, 1.8, 18.85], [-9.88, 3.78, 19.38], [-9.89, 1.25, 19.55], [-7.18, 4.36, 20.09], [-6.22, 2.51, 20.62], [-8.9, 5.04, 20.95], [-7.94, 1.83, 21.48], [-5.21, 3.78, 22.02], [-5.26, 1.27, 22.25], [-7.85, 4.28, 22.76], [-8.94, 2.55, 23.19], [-6.14, 4.99, 23.55], [-7.39, 1.57, 24.28], [-9.85, 3.88, 24.69], [-9.94, 1.41, 24.69], [-7.07, 4.25, 25.4], [-6.14, 2.46, 25.81], [-8.68, 0.28, 25.86], [-7.7, 1.82, 27.0], [-4.91, 3.39, 27.32], [-15.11, 1.22, 6.59], [-2.55, 3.9, 6.78], [-3.83, 2.5, 7.52], [-1.23, 0.03, 7.7], [-2.33, 1.57, 8.39], [-4.94, 3.77, 8.63], [-4.94, 1.25, 9.17], [-2.26, 4.21, 9.51], [-1.21, 2.51, 10.13], [-3.85, 0.0, 10.42], [-2.87, 1.77, 11.01], [-0.18, 3.79, 11.44], [-0.2, 1.26, 11.75], [-2.87, 4.34, 12.23], [-3.88, 2.52, 12.75], [-1.17, 5.05, 13.08], [-2.18, 1.8, 13.61], [-4.84, 3.78, 14.13], [-4.85, 1.25, 14.3], [-2.15, 4.36, 14.84], [-1.18, 2.51, 15.38], [-3.86, 5.04, 15.71], [-2.9, 1.83, 16.24], [-0.2, 3.78, 16.78], [-0.21, 1.25, 16.95], [-2.87, 4.34, 17.47], [-3.88, 2.52, 18.0], [-1.17, 5.05, 18.33], [-2.18, 1.8, 18.85], [-4.84, 3.78, 19.38], [-4.85, 1.25, 19.55], [-2.14, 4.36, 20.09], [-1.18, 2.51, 20.62], [-3.86, 5.04, 20.95], [-2.9, 1.83, 21.48], [-0.17, 3.79, 22.01], [-0.22, 1.26, 22.24], [-2.83, 4.31, 22.73], [-3.79, 2.5, 23.22], [-1.15, 5.05, 23.59], [-2.21, 1.75, 24.19], [-4.83, 3.7, 24.57], [-4.82, 1.17, 24.85], [-2.21, 4.27, 25.35], [-1.15, 2.59, 25.91], [-3.85, 4.93, 26.16], [-2.63, 1.45, 26.92], [-0.17, 4.16, 27.02], [-10.07, 1.22, 6.59], [-12.63, 3.9, 6.78], [-13.91, 2.5, 7.52], [-11.31, 0.03, 7.7], [-12.41, 1.57, 8.39], [-15.02, 3.77, 8.63], [-15.02, 1.25, 9.17], [-12.34, 4.21, 9.51], [-11.29, 2.51, 10.13], [-13.93, 0.0, 10.42], [-12.95, 1.77, 11.01], [-10.26, 3.79, 11.44], [-10.28, 1.26, 11.75], [-12.95, 4.34, 12.23], [-13.96, 2.52, 12.75], [-11.25, 5.05, 13.08], [-12.26, 1.8, 13.61], [-14.92, 3.78, 14.13], [-14.93, 1.25, 14.3], [-12.22, 4.36, 14.84], [-11.26, 2.51, 15.38], [-13.94, 5.04, 15.71], [-12.98, 1.83, 16.24], [-10.28, 3.78, 16.78], [-10.29, 1.25, 16.95], [-12.95, 4.34, 17.47], [-13.95, 2.52, 18.0], [-11.25, 5.05, 18.33], [-12.26, 1.8, 18.85], [-14.92, 3.78, 19.38], [-14.93, 1.25, 19.55], [-12.22, 4.36, 20.09], [-11.26, 2.51, 20.62], [-13.94, 5.04, 20.95], [-12.98, 1.83, 21.48], [-10.26, 3.8, 22.07], [-10.32, 1.26, 22.2], [-12.91, 4.32, 22.78], [-13.99, 2.54, 23.25], [-11.28, 0.03, 23.62], [-12.38, 1.76, 24.3], [-14.96, 3.79, 24.55], [-14.95, 1.3, 24.88], [-12.16, 4.42, 25.54], [-11.21, 2.59, 25.88], [-13.8, 0.34, 26.29], [-12.91, 2.15, 27.01], [-10.4, 0.94, 27.26], [-5.73, 0.59, 39.41], [-2.2, 3.12, 39.41], [-3.11, 0.59, 39.49], [-4.82, 3.12, 39.49], [-1.13, 0.59, 37.92], [-6.79, 3.12, 37.92], [-3.97, 1.85, 37.35], [-3.97, 4.39, 37.35], [-1.67, 3.12, 36.99], [-6.27, 0.59, 36.98], [-2.47, 0.59, 35.61], [-5.46, 3.12, 35.61], [-0.18, 1.86, 35.23], [-0.19, 4.39, 35.23], [-3.03, 3.13, 34.69], [-4.89, 0.59, 34.7], [-2.03, 0.59, 33.09], [-5.9, 3.11, 33.13], [-6.92, 0.6, 33.13], [-1.0, 3.11, 33.1], [-4.85, 0.53, 31.61], [-3.06, 3.1, 31.59], [-7.78, 1.89, 30.99], [-7.71, 4.42, 31.01], [-5.45, 3.0, 30.66], [-2.49, 0.61, 30.56], [-6.19, 0.67, 29.32], [-1.74, 3.09, 29.31], [-3.9, 1.79, 28.56], [-4.07, 4.3, 29.01], [-6.82, 3.15, 28.48], [-1.17, 0.52, 28.29], [-13.29, 0.59, 39.41], [-9.76, 3.12, 39.41], [-10.67, 0.59, 39.49], [-12.37, 3.12, 39.49], [-8.69, 0.59, 37.92], [-14.35, 3.12, 37.92], [-11.53, 1.85, 37.35], [-11.52, 4.39, 37.35], [-9.22, 3.12, 36.99], [-13.83, 0.59, 36.98], [-10.03, 0.59, 35.61], [-13.02, 3.12, 35.61], [-7.74, 1.86, 35.23], [-7.74, 4.39, 35.23], [-10.59, 3.13, 34.69], [-12.45, 0.59, 34.7], [-9.61, 0.61, 33.12], [-13.43, 3.11, 33.08], [-14.47, 0.58, 33.1], [-8.59, 3.14, 33.12], [-12.45, 0.62, 31.52], [-10.63, 3.16, 31.56], [-0.16, 1.82, 30.96], [-0.21, 4.35, 30.95], [-12.99, 3.18, 30.54], [-10.07, 0.61, 30.66], [-13.77, 0.43, 29.26], [-9.28, 3.28, 29.31], [-11.55, 1.92, 28.73], [-11.4, 4.49, 28.74], [-14.35, 2.93, 28.34], [-8.67, 0.8, 28.55]], "relaxed_positions_A": [[-5.03, 1.22, 6.59], [-7.59, 3.9, 6.78], [-8.87, 2.5, 7.52], [-6.27, 0.03, 7.7], [-7.37, 1.57, 8.39], [-9.98, 3.77, 8.63], [-9.98, 1.25, 9.17], [-7.3, 4.21, 9.51], [-6.25, 2.51, 10.13], [-8.89, 0.0, 10.42], [-7.91, 1.77, 11.01], [-5.22, 3.79, 11.44], [-5.24, 1.26, 11.75], [-7.91, 4.34, 12.23], [-8.92, 2.52, 12.75], [-6.21, 5.05, 13.08], [-7.22, 1.8, 13.61], [-9.88, 3.78, 14.13], [-9.89, 1.25, 14.3], [-7.18, 4.36, 14.84], [-6.22, 2.51, 15.38], [-8.9, 5.04, 15.71], [-7.94, 1.83, 16.24], [-5.24, 3.78, 16.78], [-5.25, 1.25, 16.95], [-7.91, 4.34, 17.47], [-8.91, 2.52, 18.0], [-6.21, 5.05, 18.33], [-7.22, 1.8, 18.85], [-9.88, 3.78, 19.38], [-9.89, 1.25, 19.55], [-7.18, 4.36, 20.09], [-6.22, 2.51, 20.62], [-8.9, 5.04, 20.95], [-7.94, 1.83, 21.48], [-5.24, 3.8, 21.98], [-5.26, 1.27, 22.23], [-7.87, 4.3, 22.72], [-8.96, 2.55, 23.22], [-6.18, 5.02, 23.55], [-7.41, 1.61, 24.25], [-9.84, 3.9, 24.68], [-9.98, 1.43, 24.7], [-7.07, 4.29, 25.35], [-6.16, 2.53, 25.82], [-8.68, 0.31, 25.86], [-7.75, 1.87, 26.99], [-4.91, 3.39, 27.32], [-15.11, 1.22, 6.59], [-2.55, 3.9, 6.78], [-3.83, 2.5, 7.52], [-1.23, 0.03, 7.7], [-2.33, 1.57, 8.39], [-4.94, 3.77, 8.63], [-4.94, 1.25, 9.17], [-2.26, 4.21, 9.51], [-1.21, 2.51, 10.13], [-3.85, 0.0, 10.42], [-2.87, 1.77, 11.01], [-0.18, 3.79, 11.44], [-0.2, 1.26, 11.75], [-2.87, 4.34, 12.23], [-3.88, 2.52, 12.75], [-1.17, 5.05, 13.08], [-2.18, 1.8, 13.61], [-4.84, 3.78, 14.13], [-4.85, 1.25, 14.3], [-2.15, 4.36, 14.84], [-1.18, 2.51, 15.38], [-3.86, 5.04, 15.71], [-2.9, 1.83, 16.24], [-0.2, 3.78, 16.78], [-0.21, 1.25, 16.95], [-2.87, 4.34, 17.47], [-3.88, 2.52, 18.0], [-1.17, 5.05, 18.33], [-2.18, 1.8, 18.85], [-4.84, 3.78, 19.38], [-4.85, 1.25, 19.55], [-2.14, 4.36, 20.09], [-1.18, 2.51, 20.62], [-3.86, 5.04, 20.95], [-2.9, 1.83, 21.48], [-0.19, 3.79, 21.97], [-0.21, 1.25, 22.23], [-2.85, 4.32, 22.69], [-3.82, 2.51, 23.24], [-1.18, 5.05, 23.61], [-2.24, 1.74, 24.16], [-4.85, 3.74, 24.53], [-4.87, 1.2, 24.86], [-2.24, 4.25, 25.3], [-1.19, 2.61, 25.94], [-3.87, 4.95, 26.16], [-2.61, 1.4, 26.89], [-0.15, 4.14, 27.01], [-10.07, 1.22, 6.59], [-12.63, 3.9, 6.78], [-13.91, 2.5, 7.52], [-11.31, 0.03, 7.7], [-12.41, 1.57, 8.39], [-15.02, 3.77, 8.63], [-15.02, 1.25, 9.17], [-12.34, 4.21, 9.51], [-11.29, 2.51, 10.13], [-13.93, 0.0, 10.42], [-12.95, 1.77, 11.01], [-10.26, 3.79, 11.44], [-10.28, 1.26, 11.75], [-12.95, 4.34, 12.23], [-13.96, 2.52, 12.75], [-11.25, 5.05, 13.08], [-12.26, 1.8, 13.61], [-14.92, 3.78, 14.13], [-14.93, 1.25, 14.3], [-12.22, 4.36, 14.84], [-11.26, 2.51, 15.38], [-13.94, 5.04, 15.71], [-12.98, 1.83, 16.24], [-10.28, 3.78, 16.78], [-10.29, 1.25, 16.95], [-12.95, 4.34, 17.47], [-13.95, 2.52, 18.0], [-11.25, 5.05, 18.33], [-12.26, 1.8, 18.85], [-14.92, 3.78, 19.38], [-14.93, 1.25, 19.55], [-12.22, 4.36, 20.09], [-11.26, 2.51, 20.62], [-13.94, 5.04, 20.95], [-12.98, 1.83, 21.48], [-10.27, 3.79, 22.03], [-10.32, 1.25, 22.19], [-12.92, 4.31, 22.74], [-13.99, 2.54, 23.27], [-11.3, 0.03, 23.64], [-12.44, 1.71, 24.28], [-14.95, 3.8, 24.53], [-15.01, 1.3, 24.9], [-12.18, 4.39, 25.46], [-11.22, 2.62, 25.94], [-13.81, 0.31, 26.25], [-12.93, 2.09, 26.99], [-10.4, 0.84, 27.27], [-5.71, 0.58, 39.45], [-2.18, 3.12, 39.45], [-3.09, 0.58, 39.53], [-4.79, 3.11, 39.53], [-1.11, 0.58, 37.96], [-6.77, 3.11, 37.96], [-3.94, 1.85, 37.4], [-3.94, 4.38, 37.4], [-1.64, 3.11, 37.03], [-6.24, 0.58, 37.03], [-2.45, 0.59, 35.65], [-5.44, 3.11, 35.65], [-0.16, 1.85, 35.27], [-0.16, 4.38, 35.27], [-3.01, 3.12, 34.74], [-4.87, 0.58, 34.74], [-2.02, 0.57, 33.11], [-5.87, 3.11, 33.16], [-6.9, 0.59, 33.15], [-0.97, 3.09, 33.13], [-4.85, 0.52, 31.61], [-3.02, 3.1, 31.59], [-7.77, 1.88, 31.0], [-7.68, 4.41, 31.01], [-5.41, 2.98, 30.67], [-2.47, 0.6, 30.57], [-6.17, 0.68, 29.33], [-1.73, 3.07, 29.31], [-3.9, 1.78, 28.62], [-4.07, 4.29, 28.97], [-6.81, 3.15, 28.5], [-1.15, 0.5, 28.31], [-13.27, 0.58, 39.45], [-9.73, 3.12, 39.45], [-10.65, 0.58, 39.53], [-12.35, 3.11, 39.53], [-8.67, 0.58, 37.96], [-14.33, 3.11, 37.96], [-11.5, 1.85, 37.4], [-11.5, 4.38, 37.4], [-9.2, 3.11, 37.03], [-13.8, 0.58, 37.03], [-10.0, 0.59, 35.65], [-13.0, 3.11, 35.65], [-7.72, 1.85, 35.27], [-7.72, 4.38, 35.27], [-10.57, 3.12, 34.74], [-12.43, 0.58, 34.74], [-9.6, 0.61, 33.15], [-13.4, 3.11, 33.11], [-14.46, 0.57, 33.12], [-8.56, 3.14, 33.15], [-12.46, 0.62, 31.52], [-10.6, 3.15, 31.61], [-0.12, 1.81, 30.94], [-0.2, 4.34, 30.95], [-12.96, 3.2, 30.56], [-10.06, 0.59, 30.66], [-13.74, 0.37, 29.24], [-9.27, 3.28, 29.34], [-11.54, 1.92, 28.72], [-11.35, 4.49, 28.71], [-14.34, 2.91, 28.35], [-8.69, 0.79, 28.53]], "largest_force_eV_per_A": 0.048}, "notes_on_the_results": {"warnings": ["HfZrO₄'s bare levels, and so the dipole, are those of its partly filled plane, and may be far from a real surface's. So may the line-up, where the crystals hardly bond.", "The joined cell has rearranged, moving an atom of O in HfZrO₄ by 2.1 Å, and another search could end elsewhere.", "Alone, the slab of HfZrO₄ has rearranged, moving an atom of O by 2.0 Å. Its bare levels are that slab's, and the work is measured against it."]}, "run_times": ["structure search with the learned potential PET-MAD and D3 (208 atoms): 751 s on 16 vCPUs (AMD EPYC).", "r²SCAN+rVV10 potentials and edges of a bulk crystal in our DFT code (12 atoms): 9 s on 16 vCPUs (AMD EPYC).", "HSE06 band edges of a bulk crystal in our DFT code (12 atoms): 15 s on 16 vCPUs (Intel Xeon).", "r²SCAN+rVV10 relaxation of a slab in our DFT code, 7 runs (64 to 208 atoms): 76 to 2,843 s each on 16 vCPUs (AMD EPYC).", "r²SCAN+rVV10 single point of a slab in our DFT code, 7 runs (64 to 208 atoms): 39 to 517 s each on 16 vCPUs (AMD EPYC, Intel Xeon)."]}